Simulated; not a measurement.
{"subject": "A substitution in water: the Si–O bond of Si(OSiH₃)₂(OH)–OH, attacked in water by H₃O⁺ (hydrolysis), with 3 further water molecules", "context": "The cluster is a free molecule that stands for one site of SiO₂, with no lattice to hold it. The etchant is met in acid baths. Clusters and etchants are crossed systematically, so this needn't be a workable etch, and one step's rate isn't a film's etch rate.", "cluster_smiles": "O[Si:1](O[SiH3])(O[SiH3])[OH:2]", "etchant_smiles": "[OH3+:3]", "numbered_atoms": "1 is the centre, 2 leaves it, and 3 or an atom like it attacks. Protons on N, O, S and halogens are free to move, so the names are of the starting forms.", "total_charge": 1, "method": {"search": "A learned potential (OrbMol-v2), with a correction for the solvent that we fitted to DFT, searched at random for the complexes, intermediates and saddles, with protons passing directly or by way of the other molecules. It kept only paths on which the named etchant breaks the named bond, though a water may bind the centre too, and which leave the cluster's other bonds whole. So an attack by another of the molecules, on another bond or on a capping group may be faster. Most of that search ran on a quicker network that we taught to copy the potential, which then refined the lowest. All structures are closed shells, so no path by way of radicals, or of the solid's own electrons and holes, was searched.", "structures_and_vibrations": "B3LYP-D4 in PySCF, in a C-PCM continuum of water with SMD's radii (but at least 2 Å for metals), then converged the lowest candidates, followed each saddle downhill to both its ends by relaxations in short steps, and gave the vibrations, by differences of its forces. Its basis is def2-SVP on H to F, and def2-TZVP on heavier atoms without the main groups' f functions, with diffuse functions on N, chalcogens and halogens. Every structure, vibration and energy here is from DFT or beyond. ", "energies": "Final energies are single points by PySCF, in the def2-TZVPD basis with density fitting, in SMD's continuum of water at 25 °C, with SMD18's radii for Br and I and at least 2 Å for each metal. Elements past Kr have def2's scalar-relativistic core potentials, and there is no other relativity, no spin–orbit coupling and no counterpoise correction. The second continuum is C-PCM, with 1.2 times the van der Waals radii (1.32 Å for H, and at least 2.4 Å for metals) and no surface tensions. The values in a vacuum are on the same structures. There most ions with two or more negative charges don't bind their last electrons, which only the basis holds in.", "charges_and_bond_orders": "Charges, Wiberg's bond orders (both in intrinsic atomic orbitals) and frontier levels are ωB97M-V's in SMD. Atoms are numbered by their lines in that point's own structure, and angles are in degrees.", "free_energies": "A free energy adds to each method's energy the zero-point and thermal terms of a rigid rotor and harmonic oscillator, with Grimme's free-rotor entropy for soft modes, at 1 mol/L. Each state is the lowest arrangement that was found for it, with no symmetry number or entropy of conformers, so values are for one bond. Changes of conformer and of hydrogen bonds, the moves of protons away from an intermediate's centre or within the reactants' and products' complexes, and a metal's uptake of water are all taken to be fast.", "barriers_and_rates": "The barrier is the largest rise in free energy along the path, from the separate reactants, their complex, or any intermediate that is reached before that rise's top. B3LYP-D4, with estimated thermal terms, judges which minima off the path are so reached. But where such a minimum seemed deep enough to raise the barrier, and its way in lay within about 30 kJ/mol of that top, ωB97M-V at 25 °C settles it for all methods. Every method's barrier is along the path that is lowest by ωB97M-V, which needn't be its own lowest. Rates are Eyring's, with no tunnelling or recrossing. The continuum is that of pure water at 25 °C at every temperature, which is a rough stand-in for a hot or concentrated bath, and its own entropy is counted in the energy. Bringing molecules together costs a gas's entropy here, so a barrier from the separate reactants probably grows too fast with temperature, by roughly 15 kJ/mol in 100 K, and these rates give no reliable activation energy."}, "known_errors": "These calculations missed their check against measurements, in every method. On 31 measured rates of molecules in water, ωB97M-V's barriers are 13 kJ/mol (17%) off on average, which is over a hundredfold in rate. It orders 49 of 53 clearly different pairs of molecules' rates rightly, but its differences are about as far off as the measured ones are large. Against 19 etch rates of Si, Ge and their compounds, each taken as one site's barrier, it's 27 kJ/mol (30%) off, and orders only 16 of 21 clear pairs rightly, so it doesn't predict selectivities. Its 22 activation energies are 30 kJ/mol (51%) too low on average. No molecule tested an oxidation, fluoride's attack on Si, or any bond of Si or Ge but Si–O, and nothing tested HfO₂, ZrO₂, a low-k film or any III–V compound but AlN. For Si–O bonds, ωB97M-V's barriers are 13 kJ/mol (19%) too high on average for four methylsiloxanes with H₃O⁺ and OH⁻, but 30 (30%) too low against six etch rates of silica. H₃O⁺ has to stay beside the bond, and one of its own few waters attacks, so its barrier is probably higher than in a bath. Water's own path also runs in such a bath, so a barrier above water's doesn't mean that this etchant slows the step. In our own tests, three new searches in place of the one, with an earlier and less thorough way of following them up, moved 102 barriers by 4 kJ/mol (6%) on average, 13 of them by over 10, and by at most 26. Converging and vibrating the structures again in a triple-zeta basis on every atom moved 21 smaller cases' barriers by 1.2 kJ/mol (1.4%) on average, and by at most 4. The forces leave out the grid's response. Adding it, on a finer grid, moved 34 structures' free energies by 0.3 kJ/mol on average (0.4% of a typical barrier), and by at most 3.", "separate_reactants": {"about": "The zero of every level is the cluster alone at 1 mol/L, and the etchant together with its waters at 1 mol/L, each in the continuum.", "cluster": {"centre": "Si2", "centre's_charge": 1.96, "centre's_neighbours": [{"atoms": "Si2–O3", "group": "OH, which leaves", "length_ang": 1.636, "bond_order": 0.75, "charge": -0.91, "hydrogen_bonds_accepted": 0}, {"atoms": "Si2–O1", "group": "OH", "length_ang": 1.633, "bond_order": 0.76, "charge": -0.91, "hydrogen_bonds_accepted": 0, "angle_from_the_leaving_atom": 113}, {"atoms": "Si2–O4", "group": "O(Si)", "length_ang": 1.619, "bond_order": 0.72, "charge": -1.02, "hydrogen_bonds_accepted": 0, "angle_from_the_leaving_atom": 106}, {"atoms": "Si2–O6", "group": "O(Si)", "length_ang": 1.619, "bond_order": 0.73, "charge": -1.02, "hydrogen_bonds_accepted": 0, "angle_from_the_leaving_atom": 112}], "highest_filled_eV": -11.099, "lowest_empty_eV": 0.637, "imaginary_modes_counted_as_real_per_cm": ["16i"]}, "etchant_with_its_waters": {"molecules": "H₃O⁺ + 3 H₂O", "highest_filled_eV": -12.24, "imaginary_modes_counted_as_real_per_cm": ["30i"]}}, "mechanism": "associative: the centre takes a new group, and the bond breaks afterwards", "lowest_path_found": [{"point": "the reactants' complex", "molecules": "Si₃H₈O₄ + H₃O⁺ + 3 H₂O", "energy_without_thermal_terms_by_ωB97M-V_kJ_per_mol": -36.3, "centre": "Si2", "centre's_charge": 1.95, "centre's_neighbours": [{"atoms": "Si2–O7", "group": "OH, which leaves", "length_ang": 1.641, "bond_order": 0.72, "charge": -0.88, "hydrogen_bonds_accepted": 1}, {"atoms": "Si2–O1", "group": "OH", "length_ang": 1.615, "bond_order": 0.8, "charge": -0.92, "hydrogen_bonds_accepted": 0, "angle_from_the_leaving_atom": 108}, {"atoms": "Si2–O3", "group": "O(Si)", "length_ang": 1.614, "bond_order": 0.74, "charge": -1.02, "hydrogen_bonds_accepted": 0, "angle_from_the_leaving_atom": 111}, {"atoms": "Si2–O5", "group": "O(Si)", "length_ang": 1.641, "bond_order": 0.69, "charge": -1.01, "hydrogen_bonds_accepted": 1, "angle_from_the_leaving_atom": 108}]}, {"point": "saddle 1", "what": "Between the two ends of its descents, Si2–O10 forms.", "unstable_mode_per_cm": "150i", "that_mode_mostly_changes": ["Si2–O10"], "free_energy_at_25_C_kJ_per_mol": {"ωB97M-V": 71.9, "PBE0-D3(BJ)": 74.3, "r²SCAN-D4": 73.1, "LC-ωPBE-D3(BJ)": 72.5, "ωB97M-V in C-PCM": 71.1}, "energy_without_thermal_terms_by_ωB97M-V_kJ_per_mol": 8.1, "centre": "Si2", "centre's_charge": 1.93, "centre's_neighbours": [{"atoms": "Si2–O7", "group": "OH₂, which leaves", "length_ang": 1.751, "bond_order": 0.52, "charge": -0.72, "hydrogen_bonds_accepted": 0}, {"atoms": "Si2–O1", "group": "OH", "length_ang": 1.628, "bond_order": 0.79, "charge": -0.89, "hydrogen_bonds_accepted": 0, "angle_from_the_leaving_atom": 94}, {"atoms": "Si2–O3", "group": "O(Si)", "length_ang": 1.614, "bond_order": 0.74, "charge": -1.01, "hydrogen_bonds_accepted": 0, "angle_from_the_leaving_atom": 96}, {"atoms": "Si2–O5", "group": "O(Si)", "length_ang": 1.616, "bond_order": 0.73, "charge": -1.01, "hydrogen_bonds_accepted": 0, "angle_from_the_leaving_atom": 101}, {"atoms": "Si2–O10", "group": "OH₂", "length_ang": 2.313, "bond_order": 0.2, "charge": -0.74, "hydrogen_bonds_accepted": 0, "angle_from_the_leaving_atom": 176}]}, {"point": "intermediate 1", "what": "an adduct", "molecules": "Si₃H₁₁O₅⁺ + 3 H₂O", "free_energy_at_25_C_kJ_per_mol": {"ωB97M-V": 65.6, "PBE0-D3(BJ)": 67.5, "r²SCAN-D4": 66.6, "LC-ωPBE-D3(BJ)": 65.3, "ωB97M-V in C-PCM": 68.9}, "energy_without_thermal_terms_by_ωB97M-V_kJ_per_mol": -2.7, "centre": "Si2", "centre's_charge": 1.9, "centre's_neighbours": [{"atoms": "Si2–O7", "group": "OH₂, which leaves", "length_ang": 1.948, "bond_order": 0.37, "charge": -0.69, "hydrogen_bonds_accepted": 0}, {"atoms": "Si2–O1", "group": "OH", "length_ang": 1.645, "bond_order": 0.76, "charge": -0.9, "hydrogen_bonds_accepted": 0, "angle_from_the_leaving_atom": 91}, {"atoms": "Si2–O3", "group": "O(Si)", "length_ang": 1.633, "bond_order": 0.71, "charge": -1.02, "hydrogen_bonds_accepted": 0, "angle_from_the_leaving_atom": 86}, {"atoms": "Si2–O5", "group": "O(Si)", "length_ang": 1.632, "bond_order": 0.71, "charge": -1.02, "hydrogen_bonds_accepted": 0, "angle_from_the_leaving_atom": 88}, {"atoms": "Si2–O11", "group": "OH₂", "length_ang": 1.815, "bond_order": 0.46, "charge": -0.71, "hydrogen_bonds_accepted": 0, "angle_from_the_leaving_atom": 177}]}, {"point": "saddle 2", "what": "Between the two ends of its descents, Si2–O7 breaks.", "unstable_mode_per_cm": "152i", "that_mode_mostly_changes": ["Si2–O7"], "free_energy_at_25_C_kJ_per_mol": {"ωB97M-V": 69.8, "PBE0-D3(BJ)": 71.7, "r²SCAN-D4": 70.8, "LC-ωPBE-D3(BJ)": 69.8, "ωB97M-V in C-PCM": 69.5}, "energy_without_thermal_terms_by_ωB97M-V_kJ_per_mol": 8.1, "centre": "Si2", "centre's_charge": 1.93, "centre's_neighbours": [{"atoms": "Si2–O7", "group": "OH₂, which leaves", "length_ang": 2.317, "bond_order": 0.2, "charge": -0.74, "hydrogen_bonds_accepted": 0}, {"atoms": "Si2–O1", "group": "OH", "length_ang": 1.627, "bond_order": 0.79, "charge": -0.89, "hydrogen_bonds_accepted": 0, "angle_from_the_leaving_atom": 82}, {"atoms": "Si2–O3", "group": "O(Si)", "length_ang": 1.616, "bond_order": 0.73, "charge": -1.01, "hydrogen_bonds_accepted": 0, "angle_from_the_leaving_atom": 81}, {"atoms": "Si2–O5", "group": "O(Si)", "length_ang": 1.614, "bond_order": 0.74, "charge": -1.01, "hydrogen_bonds_accepted": 0, "angle_from_the_leaving_atom": 86}, {"atoms": "Si2–O8", "group": "OH₂", "length_ang": 1.749, "bond_order": 0.52, "charge": -0.72, "hydrogen_bonds_accepted": 0, "angle_from_the_leaving_atom": 176}], "other_imaginary_modes_counted_as_real_per_cm": ["28i", "11i"]}, {"point": "the products' complex", "molecules": "Si₃H₈O₄ + H₃O⁺ + 3 H₂O", "energy_without_thermal_terms_by_ωB97M-V_kJ_per_mol": -39.3, "centre": "Si2", "centre's_charge": 1.95, "centre's_neighbours": [{"atoms": "Si2–O7", "group": "OH₃, which leaves", "length_ang": 4.097, "bond_order": 0, "charge": -0.6, "hydrogen_bonds_accepted": 0}, {"atoms": "Si2–O1", "group": "OH", "length_ang": 1.617, "bond_order": 0.8, "charge": -0.92, "hydrogen_bonds_accepted": 0}, {"atoms": "Si2–O3", "group": "O(Si)", "length_ang": 1.638, "bond_order": 0.69, "charge": -1.01, "hydrogen_bonds_accepted": 1}, {"atoms": "Si2–O5", "group": "O(Si)", "length_ang": 1.614, "bond_order": 0.74, "charge": -1.01, "hydrogen_bonds_accepted": 0}, {"atoms": "Si2–O9", "group": "OH", "length_ang": 1.644, "bond_order": 0.72, "charge": -0.88, "hydrogen_bonds_accepted": 1}]}], "barrier": {"range_over_the_methods_kJ_per_mol": 3.2, "that_range_as_percent_of_ωB97M-V's_barrier": 4, "by_ωB97M-V_it_runs": "from the separate reactants to saddle 1", "its_parts_by_ωB97M-V_kJ_per_mol": {"energy_in_a_vacuum": -35.7, "the_continuum": 43.8, "zero_point_energy": 8.1, "thermal_enthalpy": -0.4, "minus_T_times_entropy": 56.1}, "the_same_rise_by_the_structures'_B3LYP-D4_kJ_per_mol": 76.1}, "rates": [{"celsius": 25, "barrier_by_ωB97M-V_kJ_per_mol": 71.9, "log10_of_the_rate_per_second_with_1_mol_per_L_of_etchant": {"ωB97M-V": 0.2, "PBE0-D3(BJ)": -0.2, "r²SCAN-D4": 0.0, "LC-ωPBE-D3(BJ)": 0.1, "ωB97M-V in C-PCM": 0.3}, "log10_of_the_dilute_rate_constant_from_the_separate_reactants_by_ωB97M-V_L_per_mol_s": 0.2}, {"celsius": 80, "barrier_by_ωB97M-V_kJ_per_mol": 82.4, "log10_of_the_rate_per_second_with_1_mol_per_L_of_etchant": {"ωB97M-V": 0.7, "PBE0-D3(BJ)": 0.3, "r²SCAN-D4": 0.5, "LC-ωPBE-D3(BJ)": 0.6, "ωB97M-V in C-PCM": 0.8}}, {"celsius": 160, "barrier_by_ωB97M-V_kJ_per_mol": 97.4, "log10_of_the_rate_per_second_with_1_mol_per_L_of_etchant": {"ωB97M-V": 1.2, "PBE0-D3(BJ)": 0.9, "r²SCAN-D4": 1.1, "LC-ωPBE-D3(BJ)": 1.1, "ωB97M-V in C-PCM": 1.3}}], "other_saddles_or_held_points": {"about": "These are the structures' own B3LYP-D4 energies, with no thermal terms, above the reactants' complex. None is on the paths above.", "list": [{"between": ["the reactants' complex", "an adduct"], "is_a_saddle": true, "energy_kJ_per_mol": 54.3, "changing_bonds_ang": ["Si–O 2.21"]}, {"between": ["intermediate 1", "an adduct"], "is_a_saddle": true, "energy_kJ_per_mol": 69.2, "changing_bonds_ang": ["O–H 1.14", "O–H 1.29"]}]}, "starts_in_the_search": 9337, "series": ["Si–OH, with OH or OSiH₃ on the centre, in which what changes is the number of OSiH₃ groups on the centre", "Si(OSiH₃)₂(OH)–OH with each etchant"], "structures_ang": {"the separate cluster": ["O -2.441 0.734 0.450", "Si -0.810 0.674 0.385", "O -0.113 2.071 0.872", "O -0.294 0.429 -1.129", "Si 0.935 0.482 -2.228", "O -0.396 -0.566 1.340", "Si 0.429 -1.984 1.510", "H -2.897 1.464 0.005", "H -0.295 2.407 1.763", "H 0.892 1.777 -2.947", "H 2.237 0.339 -1.533", "H 0.745 -0.633 -3.183", "H 1.373 -1.848 2.644", "H 1.174 -2.278 0.263", "H -0.540 -3.069 1.789"], "the reactants' complex": ["O 0.682 0.815 -1.179", "Si 0.932 0.385 0.358", "O 2.070 1.334 0.996", "Si 3.264 2.468 0.905", "O -0.421 0.524 1.277", "Si -1.063 1.635 2.345", "O 1.401 -1.188 0.373", "O -1.730 -2.194 -1.524", "O -2.023 -1.823 0.988", "O 0.692 -2.963 -1.598", "O -1.652 0.256 -2.471", "H -0.165 0.614 -1.646", "H 3.214 3.285 2.138", "H 3.049 3.325 -0.284", "H 4.575 1.786 0.804", "H -1.063 2.977 1.720", "H -2.443 1.190 2.632", "H -0.254 1.651 3.584", "H 1.563 -1.631 1.220", "H -1.898 -2.063 -0.515", "H -1.757 -1.273 -1.936", "H -2.933 -1.618 1.254", "H -1.508 -1.008 1.169", "H 1.146 -2.758 -2.431", "H -0.753 -2.530 -1.615", "H 1.077 -2.351 -0.927", "H -2.397 0.818 -2.198", "H -1.607 0.338 -3.439"], "saddle 1": ["O -1.062 0.394 2.393", "Si -0.261 0.237 0.985", "O 1.350 0.134 0.956", "Si 2.694 -0.690 0.472", "O -1.055 -0.397 -0.272", "Si -1.307 -0.417 -1.900", "O -0.334 1.943 0.597", "O -0.002 -3.522 -0.578", "O -2.596 3.058 0.231", "O -0.234 -1.984 1.630", "O 1.334 2.848 -1.100", "H -1.302 -0.430 2.842", "H 3.755 0.304 0.198", "H 2.391 -1.465 -0.755", "H 3.125 -1.608 1.551", "H -0.061 -0.820 -2.592", "H -1.709 0.936 -2.353", "H -2.387 -1.386 -2.181", "H -1.250 2.392 0.460", "H 0.346 2.316 -0.081", "H 0.148 -4.469 -0.430", "H 0.770 -3.228 -1.089", "H -3.065 2.642 -0.512", "H -3.189 2.955 0.993", "H 0.413 -2.273 2.293", "H -0.134 -2.599 0.856", "H 1.383 2.256 -1.869", "H 2.238 2.876 -0.746"], "intermediate 1": ["O -1.941 0.912 -0.190", "Si -0.390 0.363 -0.153", "O 0.220 -0.389 -1.469", "Si 0.698 -1.806 -2.151", "O 0.596 0.661 1.113", "Si 2.104 1.183 1.517", "O 0.252 2.019 -0.952", "O -2.847 -2.593 -0.415", "O 0.759 -2.676 1.807", "O -0.237 4.242 0.287", "O -0.991 -1.142 0.665", "H -2.107 1.748 -0.649", "H 1.423 -1.485 -3.401", "H -0.485 -2.647 -2.460", "H 1.592 -2.541 -1.223", "H 2.472 0.541 2.799", "H 2.103 2.656 1.683", "H 3.077 0.801 0.466", "H 0.120 2.135 -1.907", "H 0.045 2.899 -0.491", "H -3.700 -2.132 -0.466", "H -2.621 -2.804 -1.336", "H 1.523 -2.784 1.216", "H 1.124 -2.286 2.618", "H -1.123 4.247 0.686", "H 0.374 4.321 1.038", "H -1.724 -1.700 0.241", "H -0.316 -1.741 1.128"], "saddle 2": ["O -2.429 0.780 -0.627", "Si -0.916 0.221 -0.412", "O -0.203 0.501 1.011", "Si 1.178 0.851 1.839", "O -0.366 -1.032 -1.268", "Si 0.314 -2.534 -1.277", "O -2.039 -1.353 0.865", "O -0.175 1.453 -1.409", "O -0.419 -2.551 2.670", "O 2.155 1.006 -2.331", "O -0.370 3.907 -0.768", "H -3.121 0.370 -0.087", "H 1.738 2.135 1.353", "H 0.829 0.959 3.272", "H 2.168 -0.233 1.635", "H 1.116 -2.729 -0.046", "H 1.184 -2.625 -2.471", "H -0.753 -3.558 -1.349", "H -2.517 -2.066 0.413", "H 0.764 1.271 -1.793", "H -1.460 -1.794 1.542", "H -0.268 2.446 -1.152", "H 0.472 -2.661 2.300", "H -0.287 -2.035 3.481", "H 2.737 0.662 -1.633", "H 2.145 0.314 -3.013", "H -0.215 4.030 0.184", "H -1.260 4.264 -0.927"], "the products' complex": ["O -0.513 -0.380 -1.806", "Si -0.266 0.843 -0.778", "O -0.847 0.481 0.711", "Si -0.958 1.200 2.213", "O -1.020 2.145 -1.361", "Si -2.142 3.350 -1.269", "O 1.394 -2.645 0.586", "O 1.316 -2.401 -2.027", "O 1.330 1.148 -0.525", "O 2.590 -0.513 1.298", "O -1.078 -2.311 1.171", "H 0.145 -1.112 -1.888", "H -2.192 0.698 2.851", "H -1.013 2.670 2.041", "H 0.229 0.823 3.013", "H -2.857 3.422 -2.564", "H -3.098 3.053 -0.176", "H -1.450 4.631 -1.000", "H 0.400 -2.554 0.839", "H 1.008 -3.184 -2.513", "H 1.425 -2.615 -0.422", "H 2.152 -2.144 -2.452", "H 1.888 1.448 -1.259", "H -1.209 -1.377 0.909", "H 2.216 0.168 0.691", "H 2.345 -0.225 2.192", "H -1.675 -2.827 0.605", "H 1.880 -1.792 0.919"]}, "run_times": ["search by a learned potential (OrbMol-v2) plus a model of solvation (28 atoms): 581 s on 32 vCPUs (AMD EPYC).", "convergence of saddles, with the descents to their ends, by B3LYP-D4 in C-PCM water, in PySCF, 4 runs (28 atoms): 994 to 1,566 s each on 8 vCPUs (AMD EPYC).", "relaxation of the lowest candidates by B3LYP-D4 in C-PCM water, in PySCF, 5 runs (28 atoms): 43 to 704 s each on 8 vCPUs (AMD EPYC, Intel Xeon).", "vibrations by B3LYP-D4 in C-PCM water, in PySCF, 5 runs (28 atoms): 433 to 797 s each on 32 vCPUs (AMD EPYC).", "def2-TZVPD single points in PySCF, in four functionals in SMD water, and in ωB97M-V also in C-PCM and a vacuum, 12 runs (3 to 28 atoms): 18 to 1,097 s each on 4 vCPUs (AMD EPYC, Intel Xeon).", "search by a learned potential (OrbMol-v2) plus a model of solvation, 2 runs (13 to 15 atoms): 133 to 310 s each on 16 vCPUs (AMD EPYC).", "relaxation of the lowest candidates by B3LYP-D4 in C-PCM water, in PySCF, 3 runs (3 to 15 atoms): 17 to 315 s each on 4 vCPUs (AMD EPYC, Intel Xeon).", "vibrations by B3LYP-D4 in C-PCM water, in PySCF (15 atoms): 145 s on 16 vCPUs (AMD EPYC).", "vibrations by B3LYP-D4 in C-PCM water, in PySCF, 2 runs (3 to 13 atoms): 7 to 149 s each on 4 vCPUs (AMD EPYC, Intel Xeon).", "search by a learned potential (OrbMol-v2) plus a model of solvation (3 atoms): 10 s on 4 vCPUs (AMD EPYC)."]}